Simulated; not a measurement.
{"material": "P-3m1 Mg₃Nb₆O₁₁(0001) on Pm-3m RbMnF₃(111)", "family": "junctions of semiconductors and insulators", "design": {"substrate": "RbMnF3", "film": "Mg3Nb6O11", "fit": 1}, "method": "One abrupt interface between two stoichiometric slabs in vacuum, at 0 K, with the film strained to the substrate. Indices are on the axes of each space group's standard setting. Each crystal was relaxed beforehand in r²SCAN+rVV10 in VASP. The learned potential PET-MAD ranked its faces and endings, and with D3 chose the arrangement, and but for magnetic metals and some other magnets set the film's thinning and inner displacements and each slab's far face, which DFT holds as they are. r²SCAN+rVV10 in our DFT code (PAW, 480 eV, dipole correction) relaxed up to 6 Å on each side of the interface, and the same atoms of each slab alone, for up to three pairs of endings. The values are those of the pair with the highest work of separation less the cost of its two cuts, which is the potential's less what the bare slabs gain in DFT. Band edges are those of the unstrained bulk crystals in HSE06, plus any spin–orbit shift from r²SCAN in VASP, lined up by the atoms' potentials in each slab's middle, and followed to the interface along any field there.", "check_against_measurements": {"summary": "The valence offsets were compared with published measurements on 103 pairs, whatever face was measured, and the conduction offsets on 40, many of them derived from measured gaps. They were 0.91 and 0.93 eV off (root mean square). Half of the valence offsets were within 0.38 eV, but 19 missed by over 1 eV, and the worst by 3.9 eV. Sorted afterwards, those with a face that is said to be made neutral by a partly filled plane, or with a warning of a field, did no better than predicting no change, and those with a gap of over 6 eV were about 1.2 eV off. The work and the dipole are unchecked. About a fifth of the library was added after this comparison: most of its magnets, ordered alloys and semimetals, every crystal of over 24 atoms, and those with Pr, Nd or a noble gas.", "properties": {"valence offset": {"bar": "missed, with a mean error in a change of 0.92 eV, against a bar of 0.35 and 1.76 for predicting no change", "least_change_taken_as_resolved": "0.95 eV"}, "conduction offset": {"bar": "missed, with a mean error in a change of 0.70 eV, against a bar of 0.35 and 1.42 for predicting no change", "least_change_taken_as_resolved": "0.95 eV"}}}, "known_limit": "Our DFT code often warns that a k-mesh, which is shifted off Γ, lacks the crystal's symmetry. For 107 bulk crystals with that warning, the HSE06 gaps were within 0.1 eV of VASP's. Its effect on the slabs is untested.", "warnings": ["HSE06 can miss a magnet's gap by over 1 eV. It makes those of iron(III)'s and chromium(III)'s oxides too wide, and those of manganese(II)'s compounds too narrow.", "Nothing tests how far the two crystals would react in time, or whether this interface could be grown. Other faces, endings or oxygen contents can give very different values."], "caution": "Some of these results are doubtful; see the notes after them.", "substrate": {"formula": "RbMnF3", "space_group": "Pm-3m", "lattice_lengths_A": [4.2, 4.2, 4.2], "face": "(111)", "cells_in_the_ending": 2, "outer_planes_before_relaxing": "Rb₂F₄, Mn₂ at 1.2 Å, Rb₂F₆ at 2.4 Å", "on_the_relaxed_bare_face": "each element's outermost atom lies at a depth of 0.0 Å for Rb, 0.2 Å for F and 1.3 Å for Mn", "space_group_note": "The group is that without the spins. The cell was relaxed in a magnetic order of lower symmetry.", "hse06_gap_eV": 5.49, "r2scan_rvv10_gap_without_spin_orbit_coupling_eV": 3.63, "spin_orbit_coupling_included": false, "bare_ionisation_energy_eV": 5.89, "bare_electron_affinity_eV": 0.41}, "film": {"formula": "Mg3Nb6O11", "space_group": "P-3m1", "lattice_lengths_A": [6.031, 6.031, 7.445], "face": "(0001)", "cells_in_the_ending": 2, "outer_planes_before_relaxing": "Mg, Mg₂ at 0.6 Å, O₈ at 1.3 Å, Nb₆ at 2.6 Å", "on_the_relaxed_bare_face": "each element's outermost atom lies at a depth of 0.0 Å for Mg, 1.2 Å for O and 2.5 Å for Nb", "note": "The lattice lengths are the unstrained crystal's, and the bare levels the strained film's.", "hse06_gap_eV": 1.18, "r2scan_rvv10_gap_without_spin_orbit_coupling_eV": 0.48, "spin_orbit_coupling_included": true, "bare_ionisation_energy_eV": 3.81, "bare_electron_affinity_eV": 2.63}, "fit": "2 cells of Mg₃Nb₆O₁₁(0001) on 2 of RbMnF₃(111), with [2-1-10] along [1-10], in 61.1 Å² and 200 atoms; the film is strained by −1.5% and −1.5% in the plane and +1.3% along its normal", "values": {"valence_offset_eV": 3.69, "conduction_offset_eV": -0.62, "work_of_separation_J_per_m2": 1.38, "shortest_distance_across_A": 1.94, "interface_dipole_eV": 1.6, "alignment": "straddling (type I), with the lower conduction edge in Mg₃Nb₆O₁₁ and the higher valence edge in Mg₃Nb₆O₁₁"}, "standard_errors": {}, "definitions": {"valence_offset_eV": "The film's valence edge less the substrate's.", "conduction_offset_eV": "The film's conduction edge less the substrate's.", "work_of_separation_J_per_m2": "The energy to part the interface into two relaxed slabs, with the film still strained.", "shortest_distance_across_A": "The shortest distance between an atom of the substrate and one of the film.", "interface_dipole_eV": "How far joining raises the film's levels against the substrate's, from where a common vacuum level puts them."}, "search": ["the learned potential PET-MAD, with D3's dispersion, relaxed 32 placings of 2 pairs of endings, and has a work of separation of 1.69 J/m² for this one", "RbMnF₃(111) is made neutral by a partly filled outer plane, and ends, before relaxing and in 2 cells of its face, in Rb₂F₄, Mn₂ at 1.2 Å, Rb₂F₆ at 2.4 Å", "Mg₃Nb₆O₁₁(0001) is made neutral by a partly filled outer plane, and ends, before relaxing and in 2 cells of its face, in Mg, Mg₂ at 0.6 Å, O₈ at 1.3 Å, Nb₆ at 2.6 Å", "the potential has no spin, and was given Zn in place of Mn"], "other_endings": ["in the same DFT with RbMnF₃ ending in F₂, Mn₂ at 1.2 Å, Rb₂F₆ at 2.4 Å, which ranks 0.16 J/m² behind: valence offset +3.41 eV, conduction offset −0.89 eV, dipole −0.26 eV and work of separation 1.17 J/m², with a bare ionisation energy of 7.48 eV for RbMnF₃ and Mg–F nearest across (its joined cell's furthest atom, of F, moved 0.33 Å; less sure, for next to no gap in the joined cell and states deep in a bare slab's gap)"], "bonding": "shortest distance across 1.94 Å (Mg–F, the film's atom first); contacts within 1.17 times their covalent radii and 0.7 Å of both atoms' shortest: Mg–F 6.5 per nm² at 1.94–2.25 Å, O–Rb 6.5 per nm² at 2.67–3.19 Å", "magnetism": ["bulk RbMnF₃ is antiferromagnetic, with 4.6 µB on Mn, which came lowest from 4 collinear starts in VASP's r²SCAN before it was relaxed, by 14 meV for each magnetic atom; longer and non-collinear orders weren't tried, and the real crystal's may differ", "in our DFT code's spheres, which differ from VASP's, its magnetic atoms nearest the interface have 3.9 to 4.0 µB on Mn, against 4.0 µB on Mn at the bare face; inside the slab they have 4.1 to 4.2 µB on Mn", "RbMnF₃'s cells are counted as magnetic ones, and its slab's moments needn't cancel", "RbMnF₃'s edges leave out spin–orbit coupling", "with spins started as in the bulk, the joined cell has 1.5 µB, and its parts 0.0"], "moments_of_the_structures_atoms_bohr_magnetons": [-0.08, -0.08, -3.66, -3.66, -0.02, -0.02, -0.02, -0.0, -0.02, -0.02, -0.02, -0.0, 4.07, 4.07, -0.0, -0.0, 0.0, -0.0, -0.0, -0.0, 0.0, -0.0, -4.09, -4.09, 0.0, 0.0, 0.0, 0.0, 0.0, 0.0, 0.0, 0.0, 4.2, 4.2, -0.0, 0.0, 0.0, -0.0, -0.0, -0.0, -0.0, 0.0, -4.2, -4.2, 0.0, -0.0, -0.0, -0.0, -0.0, -0.0, 0.0, 0.0, 4.19, 4.17, -0.0, -0.0, -0.0, -0.0, -0.0, 0.0, 0.0, -0.0, -4.15, -4.16, 0.01, 0.01, 0.02, 0.0, -0.01, -0.01, -0.02, -0.01, 4.03, 3.9, -0.02, 0.02, 0.04, 0.0, 0.04, 0.03, 0.06, 0.0, 0.0, 0.0, 0.01, 0.0, 0.01, 0.0, 0.01, 0.03, 0.04, 0.02, 0.05, 0.02, 0.03, 0.02, 0.03, 0.01, 0.01, 0.01, 0.01, 0.01, 0.01, 0.02, 0.01, 0.02, 0.02, 0.03, 0.02, 0.03, 0.02, 0.0, -0.0, 0.0, -0.0, 0.0, -0.0, 0.0, 0.0, -0.0, 0.0, -0.0, 0.0, 0.0, 0.0, 0.0, 0.0, 0.0, 0.0, 0.0, 0.0, 0.0, 0.0, 0.0, 0.0, 0.0, 0.0, -0.0, -0.0, -0.0, -0.0, -0.0, -0.0, 0.0, 0.0, 0.0, 0.0, 0.0, 0.0, 0.0, 0.0, 0.0, 0.0, 0.0, 0.0, 0.0, 0.0, -0.0, -0.0, -0.0, 0.0, 0.0, -0.0, 0.0, -0.0, 0.0, -0.0, -0.0, -0.0, 0.03, 0.01, 0.02, 0.01, 0.03, 0.02, 0.02, 0.02, 0.01, 0.01, 0.01, 0.0, 0.0, 0.0, 0.01, 0.05, 0.01, 0.03, -0.0, 0.03, 0.02, 0.03, 0.0, -0.02, 0.0, -0.0, 0.0, -0.0, 0.0, 0.0, -0.02], "structure": {"cell_A": [[-2.97, 5.144, 0.0], [-8.91, -5.144, 0.0], [0.0, 0.0, 56.0]], "symbols": "F F Mn Mn F F F Rb F F F Rb Mn Mn Rb F F F Rb F F F Mn Mn F F F Rb F F F Rb Mn Mn Rb F F F Rb F F F Mn Mn F F F Rb F F F Rb Mn Mn Rb F F F Rb F F F Mn Mn F F F Rb F F F Rb Mn Mn Rb F F Rb F F Mg Mg Mg O O O O O O O O Nb Nb Nb Nb Nb Nb O O O O O O Nb Nb Nb Nb Nb Nb O O O O O O O O Mg Mg Mg Mg Mg Mg O O O O O O O O Nb Nb Nb Nb Nb Nb O O O O O O Nb Nb Nb Nb Nb Nb O O O O O O O O Mg Mg Mg Mg Mg Mg O O O O O O O O Nb Nb Nb Nb Nb Nb O O O O O O Nb Nb Nb Nb Nb Nb O O O O O O O O Mg Mg Mg", "substrate_atoms": 80, "positions_from_the_learned_potential_A": [[-4.84, 4.06, 6.62], [-7.8, -1.08, 6.62], [-2.9, -1.68, 7.96], [-8.84, -1.67, 7.96], [-7.46, -2.65, 9.01], [-8.99, 0.01, 9.01], [-4.4, -2.54, 8.72], [-0.09, -0.05, 8.64], [-4.49, 2.5, 9.01], [-3.05, 0.01, 9.01], [-10.34, -2.54, 8.72], [-6.03, -0.05, 8.64], [-5.96, -3.44, 10.06], [-2.99, 1.71, 10.06], [-2.98, -1.72, 11.28], [-7.4, 0.88, 11.14], [-5.91, -1.71, 11.15], [-10.41, 0.85, 11.25], [-8.92, -1.72, 11.28], [-1.46, 0.88, 11.14], [-2.94, 3.44, 11.15], [-4.47, 0.85, 11.25], [-2.97, 5.14, 12.32], [-5.94, 0.0, 12.32], [-4.45, -0.86, 13.53], [-5.94, 1.71, 13.53], [-4.45, 4.29, 13.53], [-8.91, 1.71, 13.53], [-10.39, -0.86, 13.53], [-8.91, -3.43, 13.53], [-7.42, -0.86, 13.53], [-2.97, 1.71, 13.53], [-5.94, 3.43, 14.74], [-8.91, -1.71, 14.74], [-2.97, 5.14, 15.96], [-4.45, 2.57, 15.96], [-2.97, -0.0, 15.96], [-7.42, 2.57, 15.96], [-5.94, 0.0, 15.96], [-7.42, -2.57, 15.96], [-8.91, 0.0, 15.96], [-1.48, 2.57, 15.96], [-5.94, -3.43, 17.17], [-2.97, 1.71, 17.17], [-1.48, 0.86, 18.38], [-2.97, 3.43, 18.38], [-10.39, 0.86, 18.38], [-5.94, 3.43, 18.38], [-7.42, 0.86, 18.38], [-5.94, -1.71, 18.38], [-4.45, 0.86, 18.38], [-8.91, -1.71, 18.38], [-2.97, 5.14, 19.59], [-5.94, 0.0, 19.59], [-8.92, 1.69, 20.6], [-10.41, -0.85, 20.86], [-8.91, -3.46, 20.82], [-4.43, 4.3, 20.82], [-2.97, 1.72, 20.6], [-4.46, -0.86, 20.76], [-5.96, 1.69, 20.79], [-7.43, -0.87, 20.85], [-2.97, -1.7, 21.82], [-8.9, -1.75, 21.88], [-7.4, -2.69, 23.18], [-8.93, -0.1, 23.27], [-4.4, -2.49, 23.09], [-0.05, -0.0, 23.14], [-4.54, 2.55, 23.08], [-3.02, 0.05, 23.1], [-10.32, -2.56, 23.15], [-5.91, -0.07, 22.99], [-8.73, 1.65, 24.04], [-3.0, 1.84, 24.03], [-3.0, -1.48, 25.56], [-7.1, 0.78, 25.24], [-6.04, -2.36, 25.59], [-8.98, -1.9, 25.64], [-2.32, 1.04, 25.64], [-3.26, 3.3, 25.42], [-8.89, -4.46, 49.38], [-2.98, -1.05, 48.48], [-8.97, -1.08, 48.62], [-5.98, 2.31, 47.98], [-1.37, -0.12, 48.12], [-4.54, -0.18, 47.98], [-8.94, -2.91, 48.07], [-7.46, -0.21, 47.94], [-10.54, -0.14, 48.07], [-2.99, 2.38, 47.81], [-6.0, -2.8, 47.84], [-3.0, 4.2, 46.73], [-4.6, 1.44, 46.79], [-1.42, 1.45, 46.73], [-5.99, -0.96, 46.8], [-7.55, -3.69, 46.72], [-7.37, 1.44, 46.79], [-10.42, -1.91, 45.59], [-4.5, 3.23, 45.59], [-3.01, 0.64, 45.59], [-4.5, -1.93, 45.58], [-7.46, -1.92, 45.57], [-8.95, 0.65, 45.57], [-5.98, 2.24, 44.43], [-1.42, -0.15, 44.42], [-4.61, -0.15, 44.43], [-8.95, -2.9, 44.42], [-7.35, -0.15, 44.43], [-10.54, -0.15, 44.42], [-3.0, -1.06, 43.21], [-8.94, -1.06, 43.21], [-3.01, 4.18, 43.11], [-4.59, 1.45, 43.11], [-1.44, 1.46, 43.12], [-5.98, -0.96, 43.11], [-7.56, -3.69, 43.11], [-7.38, 1.46, 43.12], [-3.01, 2.36, 42.36], [-5.98, -2.78, 42.36], [-8.95, -4.5, 41.81], [-5.98, 0.65, 41.81], [-3.01, -1.06, 41.26], [-8.95, -1.06, 41.26], [-5.98, 2.26, 40.51], [-1.44, -0.16, 40.5], [-4.59, -0.16, 40.51], [-8.95, -2.88, 40.51], [-7.38, -0.16, 40.5], [-10.53, -0.16, 40.51], [-3.02, 2.36, 40.41], [-5.99, -2.79, 40.41], [-3.0, 4.19, 39.2], [-4.61, 1.43, 39.19], [-1.42, 1.45, 39.2], [-5.97, -0.95, 39.2], [-7.58, -3.71, 39.19], [-7.36, 1.45, 39.2], [-10.44, -1.92, 38.04], [-4.5, 3.22, 38.04], [-3.01, 0.64, 38.04], [-4.5, -1.92, 38.04], [-7.47, -1.92, 38.04], [-8.95, 0.64, 38.04], [-5.98, 2.25, 36.88], [-1.41, -0.14, 36.89], [-4.6, -0.16, 36.88], [-8.95, -2.9, 36.88], [-7.35, -0.14, 36.89], [-10.54, -0.16, 36.88], [-3.0, -1.06, 35.67], [-8.94, -1.06, 35.67], [-3.01, 4.18, 35.57], [-4.59, 1.45, 35.57], [-1.44, 1.46, 35.57], [-5.98, -0.96, 35.57], [-7.56, -3.69, 35.57], [-7.38, 1.46, 35.57], [-3.01, 2.36, 34.82], [-5.98, -2.78, 34.82], [-8.95, -4.5, 34.27], [-5.98, 0.65, 34.27], [-3.01, -1.06, 33.71], [-8.95, -1.06, 33.71], [-5.98, 2.26, 32.96], [-1.44, -0.16, 32.96], [-4.59, -0.16, 32.97], [-8.95, -2.88, 32.96], [-7.38, -0.16, 32.96], [-10.53, -0.16, 32.97], [-3.02, 2.36, 32.87], [-5.99, -2.79, 32.87], [-3.01, 4.2, 31.64], [-4.6, 1.45, 31.66], [-1.42, 1.44, 31.65], [-5.97, -0.94, 31.66], [-7.58, -3.71, 31.65], [-7.36, 1.45, 31.66], [-10.41, -1.91, 30.53], [-4.52, 3.23, 30.52], [-3.02, 0.63, 30.51], [-4.5, -1.92, 30.48], [-7.46, -1.94, 30.51], [-8.96, 0.65, 30.5], [-5.96, 2.25, 29.35], [-1.43, -0.16, 29.26], [-4.59, -0.12, 29.34], [-8.97, -2.91, 29.3], [-7.39, -0.16, 29.4], [-10.57, -0.18, 29.26], [-3.06, -1.08, 28.22], [-8.92, -1.06, 28.21], [-3.03, 4.02, 28.16], [-4.68, 1.43, 27.82], [-1.55, 1.52, 28.17], [-6.01, -0.96, 28.02], [-7.54, -3.67, 28.08], [-7.41, 1.47, 28.06], [-3.01, 2.31, 27.16], [-6.0, -2.79, 27.48], [-6.18, 0.57, 26.86]], "relaxed_positions_A": [[-4.84, 4.06, 6.62], [-7.8, -1.08, 6.62], [-2.9, -1.68, 7.96], [-8.84, -1.67, 7.96], [-7.46, -2.65, 9.01], [-8.99, 0.01, 9.01], [-4.4, -2.54, 8.72], [-0.09, -0.05, 8.64], [-4.49, 2.5, 9.01], [-3.05, 0.01, 9.01], [-10.34, -2.54, 8.72], [-6.03, -0.05, 8.64], [-5.96, -3.44, 10.06], [-2.99, 1.71, 10.06], [-2.98, -1.72, 11.28], [-7.4, 0.88, 11.14], [-5.91, -1.71, 11.15], [-10.41, 0.85, 11.25], [-8.92, -1.72, 11.28], [-1.46, 0.88, 11.14], [-2.94, 3.44, 11.15], [-4.47, 0.85, 11.25], [-2.97, 5.14, 12.32], [-5.94, 0.0, 12.32], [-4.45, -0.86, 13.53], [-5.94, 1.71, 13.53], [-4.45, 4.29, 13.53], [-8.91, 1.71, 13.53], [-10.39, -0.86, 13.53], [-8.91, -3.43, 13.53], [-7.42, -0.86, 13.53], [-2.97, 1.71, 13.53], [-5.94, 3.43, 14.74], [-8.91, -1.71, 14.74], [-2.97, 5.14, 15.96], [-4.45, 2.57, 15.96], [-2.97, 0.0, 15.96], [-7.42, 2.57, 15.96], [-5.94, 0.0, 15.96], [-7.42, -2.57, 15.96], [-8.91, 0.0, 15.96], [-1.48, 2.57, 15.96], [-5.94, -3.43, 17.17], [-2.97, 1.71, 17.17], [-1.48, 0.86, 18.38], [-2.97, 3.43, 18.38], [-10.39, 0.86, 18.38], [-5.94, 3.43, 18.38], [-7.42, 0.86, 18.38], [-5.94, -1.71, 18.38], [-4.45, 0.86, 18.38], [-8.91, -1.71, 18.38], [-2.97, 5.14, 19.59], [-5.94, 0.0, 19.59], [-8.94, 1.68, 20.78], [-10.4, -0.86, 20.83], [-8.9, -3.45, 20.82], [-4.46, 4.3, 20.79], [-2.96, 1.73, 20.8], [-4.46, -0.87, 20.77], [-5.97, 1.71, 20.79], [-7.44, -0.89, 20.86], [-2.98, -1.69, 21.98], [-8.94, -1.79, 22.08], [-7.42, -2.72, 23.34], [-8.99, -0.1, 23.34], [-4.47, -2.58, 23.16], [-0.09, -0.03, 23.38], [-4.5, 2.58, 23.14], [-3.04, 0.01, 23.2], [-10.43, -2.61, 23.23], [-5.95, -0.08, 23.16], [-8.74, 1.6, 24.36], [-3.22, 1.73, 24.44], [-2.92, -1.37, 25.79], [-7.27, 0.68, 25.51], [-5.99, -2.19, 25.81], [-8.91, -1.98, 25.92], [-1.97, 1.14, 25.84], [-3.14, 3.42, 25.67], [-8.73, -4.29, 49.57], [-2.82, -0.87, 48.67], [-8.81, -0.9, 48.81], [-5.82, 2.48, 48.17], [-1.21, 0.06, 48.31], [-4.38, -0.01, 48.17], [-8.78, -2.73, 48.26], [-7.3, -0.03, 48.14], [-10.38, 0.04, 48.26], [-2.83, 2.55, 48.01], [-5.84, -2.62, 48.03], [-2.84, 4.37, 46.92], [-4.44, 1.62, 46.98], [-1.26, 1.63, 46.92], [-5.83, -0.78, 46.99], [-7.39, -3.52, 46.91], [-7.21, 1.62, 46.99], [-10.26, -1.73, 45.78], [-4.34, 3.41, 45.78], [-2.85, 0.82, 45.78], [-4.34, -1.75, 45.77], [-7.3, -1.74, 45.76], [-8.79, 0.83, 45.76], [-5.82, 2.41, 44.63], [-1.26, 0.03, 44.61], [-4.45, 0.03, 44.63], [-8.79, -2.73, 44.61], [-7.2, 0.03, 44.62], [-10.38, 0.03, 44.61], [-2.85, -0.88, 43.4], [-8.78, -0.88, 43.4], [-2.85, 4.36, 43.31], [-4.43, 1.63, 43.31], [-1.28, 1.63, 43.31], [-5.82, -0.79, 43.31], [-7.4, -3.51, 43.31], [-7.22, 1.63, 43.31], [-2.85, 2.54, 42.56], [-5.82, -2.61, 42.56], [-8.79, -4.32, 42.0], [-5.82, 0.83, 42.0], [-2.85, -0.89, 41.45], [-8.79, -0.89, 41.45], [-5.82, 2.44, 40.7], [-1.28, 0.02, 40.69], [-4.43, 0.02, 40.7], [-8.79, -2.71, 40.7], [-7.22, 0.02, 40.69], [-10.37, 0.02, 40.7], [-2.86, 2.53, 40.61], [-5.83, -2.61, 40.61], [-2.85, 4.37, 39.39], [-4.45, 1.61, 39.39], [-1.26, 1.63, 39.39], [-5.82, -0.77, 39.39], [-7.42, -3.53, 39.39], [-7.2, 1.63, 39.39], [-10.28, -1.75, 38.24], [-4.34, 3.4, 38.24], [-2.85, 0.81, 38.24], [-4.34, -1.75, 38.24], [-7.31, -1.74, 38.24], [-8.79, 0.81, 38.24], [-5.82, 2.42, 37.07], [-1.25, 0.04, 37.08], [-4.44, 0.02, 37.07], [-8.79, -2.72, 37.07], [-7.19, 0.04, 37.08], [-10.38, 0.02, 37.07], [-2.85, -0.88, 35.86], [-8.78, -0.88, 35.86], [-2.85, 4.36, 35.76], [-4.43, 1.63, 35.76], [-1.28, 1.63, 35.77], [-5.82, -0.79, 35.76], [-7.4, -3.51, 35.76], [-7.22, 1.63, 35.77], [-2.85, 2.54, 35.01], [-5.82, -2.61, 35.01], [-8.79, -4.32, 34.46], [-5.82, 0.83, 34.46], [-2.85, -0.89, 33.91], [-8.79, -0.89, 33.91], [-5.82, 2.44, 33.16], [-1.28, 0.02, 33.15], [-4.43, 0.02, 33.16], [-8.79, -2.71, 33.16], [-7.22, 0.02, 33.15], [-10.37, 0.02, 33.16], [-2.86, 2.53, 33.06], [-5.83, -2.61, 33.06], [-2.85, 4.38, 31.84], [-4.43, 1.63, 31.85], [-1.26, 1.62, 31.85], [-5.82, -0.77, 31.85], [-7.41, -3.53, 31.84], [-7.2, 1.62, 31.84], [-10.27, -1.74, 30.73], [-4.36, 3.4, 30.72], [-2.86, 0.81, 30.72], [-4.34, -1.75, 30.68], [-7.29, -1.75, 30.7], [-8.79, 0.83, 30.69], [-5.81, 2.43, 29.53], [-1.27, 0.02, 29.46], [-4.42, 0.04, 29.54], [-8.8, -2.74, 29.51], [-7.22, 0.02, 29.55], [-10.4, 0.01, 29.47], [-2.88, -0.9, 28.42], [-8.78, -0.89, 28.41], [-2.87, 4.21, 28.37], [-4.48, 1.61, 28.15], [-1.37, 1.7, 28.37], [-5.82, -0.78, 28.22], [-7.38, -3.5, 28.27], [-7.18, 1.62, 28.18], [-2.87, 2.47, 27.42], [-5.82, -2.62, 27.7], [-5.88, 0.71, 26.9]], "largest_force_eV_per_A": 0.074}, "notes_on_the_results": {"warnings": ["RbMnF₃'s bare levels, and so the dipole, are those of its partly filled plane, and may be far from a real surface's. So may the line-up, where the crystals hardly bond.", "Alone, the slab of Mg₃Nb₆O₁₁ has states deep in its gap, as a face that isn't fully reconstructed does. Its bare levels, the dipole and the work may therefore be far from a real surface's, and so may the line-up where the crystals hardly bond.", "The joined cell has next to no gap in r²SCAN, so the offsets depend on how the states there are filled.", "Relaxation hadn't settled in the joined cell (0.07 eV/Å)."]}, "run_times": ["structure search with the learned potential PET-MAD and D3 (200 atoms): 527 s on 16 vCPUs (AMD EPYC).", "r²SCAN+rVV10 potentials and edges of a bulk crystal in our DFT code, 2 runs (10 to 20 atoms): 6 to 14 s each on 16 vCPUs (AMD EPYC, Intel Xeon).", "HSE06 band edges of a bulk crystal in our DFT code, 2 runs (10 to 20 atoms): 12 to 15 s each on 16 vCPUs (AMD EPYC).", "r²SCAN+rVV10 relaxation of a slab in our DFT code, 4 runs (200 atoms): 1,874 to 4,158 s each on 60 vCPUs (Intel Xeon).", "r²SCAN+rVV10 relaxation of a slab in our DFT code (200 atoms): 5,326 s on 60 vCPUs (Intel Xeon).", "r²SCAN+rVV10 single point of a slab in our DFT code (200 atoms): 503 s on 60 vCPUs (Intel Xeon).", "r²SCAN+rVV10 relaxation of a slab in our DFT code, 3 runs (80 to 120 atoms): 396 to 988 s each on 16 vCPUs (AMD EPYC, Intel Xeon).", "r²SCAN+rVV10 single point of a slab in our DFT code, 3 runs (80 to 120 atoms): 89 to 355 s each on 16 vCPUs (Intel Xeon).", "r²SCAN+rVV10 single point of a slab in our DFT code (200 atoms): 3,767 s on 60 vCPUs (Intel Xeon)."]}